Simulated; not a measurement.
{"series": "Defects on a site of S in zinc-blende ZnS, at the charge 0", "what_changes": "the guest", "about": "These values are gathered from the members' own records, and the series may have further members that aren't given here. A pair of members is compared in the methods that have both. The methods disagree on it if two put it in opposite orders, each by more than any stated margin, and it's otherwise too close to tell if one is within that margin. Signs are counted likewise. A percentage is null where the mean size is within the margin. Agreement between methods doesn't show that they're right.", "quantities": [{"quantity": "the relaxation volume, in Å³", "methods_and_checks": ["Plane-wave PAW DFT, from supercells' stresses, with each method on its own lattice. Against measurements, and as a share of their mean size, HSE06 missed the volumes of 12 dopants in Si, Ge, GaAs and diamond by 20% on average, the pressure shifts of 16 levels in Si, Ge, GaAs and InP by 19%, and the traceless dipoles of 6 defects in Si and diamond by 26%, with every clear sign right. Most of those levels' shifts are largely the band's own. No other host was checked, and so no oxide or nitride."], "members": [{"member": "N on a site of S", "HSE06": -7.8, "DD-r²SCAN": -8.6, "r²SCAN": -10.5}, {"member": "P on a site of S", "HSE06": 3.4, "DD-r²SCAN": 3.3, "r²SCAN": 1.5}, {"member": "a vacancy of S", "HSE06": -18.3, "DD-r²SCAN": -18.9, "r²SCAN": -19.6}], "agreement": {"margin": 0.7, "all methods": {"on_each_member's_sign": {"agree": 3, "disagree": 0}, "on_each_pair's_order": {"agree": 3, "disagree": 0}}, "DD-r²SCAN against HSE06": {"on_each_member's_sign": {"agree": 3, "disagree": 0}, "on_each_pair's_order": {"agree": 3, "disagree": 0}, "mean_difference": -0.5, "mean_absolute_difference_as_percent_of_the_mean_size": 5.1, "mean_absolute_difference_in_changes_between_members_as_percent_of_their_mean_size": 3.2}, "r²SCAN against HSE06": {"on_each_member's_sign": {"agree": 3, "disagree": 0}, "on_each_pair's_order": {"agree": 3, "disagree": 0}, "mean_difference": -1.97, "mean_absolute_difference_as_percent_of_the_mean_size": 20.0, "mean_absolute_difference_in_changes_between_members_as_percent_of_their_mean_size": 6.5}}}]}